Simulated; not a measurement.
{"series": "Thermal ALD from MoO2Br2 and (CH3)2NNH2", "what_changes": "the film or its face", "about": "These values are gathered from the members' own records, and the series may have further members that aren't given here. A pair of members is compared in the methods that have both. The methods disagree on it if two put it in opposite orders, each by more than any stated margin, and it's otherwise too close to tell if one is within that margin. Signs are counted likewise. A percentage is null where the mean size is within the margin. Agreement between methods doesn't show that they're right.", "quantities": [{"quantity": "the width of the film's window of self-limited growth up to 400 °C, in K (25 for each temperature in it)", "methods_and_checks": ["Our own mean-field simulations of thermal ALD on one face of the film, every 25 °C from 50 to 650 °C, with rate constants from plane-wave DFT: rev-vdW-DF2's structures and vibrations, and each functional's single points. Doses are 10 Pa of the precursor for 2 s and 100 Pa of each co-reactant for 10 s. optB88-vdW is close kin to rev-vdW-DF2, and RPBE has no dispersion, which can give a molecule a false barrier to landing. The model has only the film's own surface and buries free carbon only where a quantity says so, so it can miss the decomposition that ends a real window. It assumes that by-products never return, so that an uphill cycle can run, that a dose of Si or B limits itself, and that just one layer of a compound film can react in a cycle, and mixes freely. It also assumes that H and a co-reactant's own species don't crowd the precursor's, though in DFT's layers they do. Many windows rest on that, so a note gives rev-vdW-DF2's value with shared crowding where it differs. Each cycle has its own list of steps, whose choice can change a carbon-bearing precursor's growth hundreds of times, and decide whether there is any. A full layer can jam, since a step's products need their whole size in it, which can give a false lack of growth. Growth can be very sensitive to those sizes: making one residue 7% smaller cut one cycle's a hundredfold, and giving fragments that differ only in H their own sizes, in place of one, moved some onsets by over 200 K, in several functionals alike. Growth counts as the film's where it's near its composition, the precursor doesn't go on depositing with its residues, and no one foreign solid stays favoured, with over one atom a nm² of its foreign elements on the face, through all the doses (in unlimited growth, the precursor's) of the last cycle, or of most of the last ones where they swing. One usually is after some dose, so a real film may be impure. Growth doesn't count as self-limited where a longer dose of the precursor, or of a co-reactant with Al or Zn, was found to raise the deposit steeply, to several layers. All four functionals put every checked deposition from a halide, a carbonyl or RuO4 too far uphill, by about half of its enthalpy's mean size, so a lack of growth, or etching, may be false even where they agree. This model missed our pass mark against published processes (70% of each outcome right, and temperatures within 50 K, better than guessing their median and 75% in order). So did an earlier version, whose cases guided its changes. It ran at its own doses, on flat faces, and is fitted to no case, but wasn't built blind to any. Growth counted, self-limited or not, at any temperature that the paper tried, unless one foreign solid stayed favoured. The figures are rev-vdW-DF2's. Its new cases are too few for a pass. Of 6 processes that grew the metal, it grew it in 3, but all of those are just old cases with one more dose. In 6 that grew an oxide or a nitride, it grew no metal, but nothing else either. For 7 precursors, its temperatures of decomposition were a mean 219 K from the published ones (42% of the absolute temperature; +162 K with its sign), or 120 K (23%; +40 K) if their carbon can become graphite, against 85 K for guessing their median. Many of the published ones are only upper bounds, and one is disputed. On the old cases, which are no test of the changes, it grew the metal in 19 of the 24 that did (RPBE in 4, and rev-vdW-DF2 in 2 if every adsorbate crowds every other), and wrongly in 3 of the 11 that didn't. It was off by 78 K (16%; +58 K) in 18 lowest reported temperatures of growth, against 47 K for guessing, and by 267 K (50%; +255 K) in 8 of decomposition, or 126 K (24%; +37 K) with graphite, against 86 K. Temperatures outside 50 to 650 °C count as those ends, and without graphite 9 of the 15 precursors didn't decompose below 650 °C. Most of the processes that grew the metal burn the ligands of Ru, Rh or Ir, and none confirms the model's growth from a chloride, or of a silicide or an aluminide. The model also missed our pass mark on published processes for Co, Cu, Ni, Pt, W and four nitrides, with no silicide or aluminide among them. They were listed beforehand, but the model was then changed after runs on closely related cycles, and a few weren't calculated. In rev-vdW-DF2 it grew the metal in 13 of 15 that did (7 if every adsorbate crowds every other, and 4 in RPBE), though two of those were only a Cu precursor's own decomposition. The count stayed at 13 until more of nitrogen's steps were added, which made it 14, but that came after these results had been seen, so the gain is no test. It grew the metal in just 2 of 12 more that had been set aside as poorer tests. It grew a conducting nitride in 2 of 10 that did, and only from 450 °C. Of 28 that gave an oxide, another nitride or nothing, it wrongly grew the conductor in 11 (4 with that crowding), and nothing in 14. With O₂ or O₃ as the only co-reactant, all 12 processes of Co, Cu, Ni and W really gave oxides, but it gave the metal in 7. It was off by a mean 122 K (23% of the absolute temperature; +89 K with its sign) in 11 lowest reported temperatures of growth, most of all on the nitrides, against 79 K for guessing their median. In 11 temperatures of decomposition, many only bounds and none on Cu or Ni, it was off by 264 K (51%; +264 K), or 135 K (26%; +84 K) with graphite, against 66 K. Those figures count as 650 °C the 2 that didn't grow below that, and the 7 that didn't decompose (1 with graphite)."], "members": [{"member": "Mo(110)", "note": "Near or below the simulated amounts of O*, DFT's layers rebuild the face or react, so their saturation is unsure, and a real face may go on reacting.", "rev-vdW-DF2": 0.0, "r²SCAN+rVV10": 0.0, "optB88-vdW": 0.0, "RPBE": 0.0}, {"member": "β-Mo₂N(001)", "note": "On a nitride the model has only some of the states through which a real cycle may run, and the metal has to lose its halogens and organic ligands before it joins the film. That can decide the outcome, so a lack of growth may be false. In rev-vdW-DF2 a deposit of another composition grows at 425 to 650 °C, which doesn't count as the film. At 425 °C the solids gain 1.0 N for each Mo. MoO2Br or MoOBr2 leaves as fast as its vapour pressure in the model allows at 475 °C in rev-vdW-DF2; 375 and 500 to 550 °C in r²SCAN+rVV10; 500 to 525 °C in optB88-vdW. That rate is an upper bound, and the pressure can be several powers of ten off, so any etching, onset or end of growth there is unsure. Near or below the simulated amounts of N*, DFT's layers rebuild the face or react, so their saturation is unsure, and a real face may go on reacting.", "rev-vdW-DF2": 0.0, "r²SCAN+rVV10": 0.0, "optB88-vdW": 0.0, "RPBE": 0.0}], "agreement": {"margin": 25.0, "all methods but RPBE": {"on_each_member's_sign": {"agree": 0, "disagree": 0, "too_close_to_tell": 2}, "on_each_pair's_order": {"agree": 0, "disagree": 0, "too_close_to_tell": 1}}, "all methods": {"on_each_member's_sign": {"agree": 0, "disagree": 0, "too_close_to_tell": 2}, "on_each_pair's_order": {"agree": 0, "disagree": 0, "too_close_to_tell": 1}}, "r²SCAN+rVV10 against rev-vdW-DF2": {"on_each_member's_sign": {"agree": 0, "disagree": 0, "too_close_to_tell": 2}, "on_each_pair's_order": {"agree": 0, "disagree": 0, "too_close_to_tell": 1}, "mean_difference": 0.0, "mean_absolute_difference_as_percent_of_the_mean_size": null, "mean_absolute_difference_in_changes_between_members_as_percent_of_their_mean_size": null}, "optB88-vdW against rev-vdW-DF2": {"on_each_member's_sign": {"agree": 0, "disagree": 0, "too_close_to_tell": 2}, "on_each_pair's_order": {"agree": 0, "disagree": 0, "too_close_to_tell": 1}, "mean_difference": 0.0, "mean_absolute_difference_as_percent_of_the_mean_size": null, "mean_absolute_difference_in_changes_between_members_as_percent_of_their_mean_size": null}, "RPBE against rev-vdW-DF2": {"on_each_member's_sign": {"agree": 0, "disagree": 0, "too_close_to_tell": 2}, "on_each_pair's_order": {"agree": 0, "disagree": 0, "too_close_to_tell": 1}, "mean_difference": 0.0, "mean_absolute_difference_as_percent_of_the_mean_size": null, "mean_absolute_difference_in_changes_between_members_as_percent_of_their_mean_size": null}}}]}